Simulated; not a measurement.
{"material": "R-3m RbTbS₂(10-14) on Pa-3 ZnSe₂(110)", "family": "junctions of semiconductors and insulators", "design": {"substrate": "ZnSe2", "film": "RbTbS2", "fit": 1}, "method": "One abrupt interface between two stoichiometric slabs in vacuum, at 0 K, with the film strained to the substrate. Indices are on the axes of each space group's standard setting. Each crystal was relaxed beforehand in r²SCAN+rVV10 in VASP. The learned potential PET-MAD ranked its faces and endings, and with D3 chose the arrangement, and but for magnetic metals and some other magnets set the film's thinning and inner displacements and each slab's far face, which DFT holds as they are. r²SCAN+rVV10 in our DFT code (PAW, 480 eV, dipole correction) relaxed up to 6 Å on each side of the interface, and the same atoms of each slab alone, for up to three pairs of endings. The values are those of the pair with the highest work of separation less the cost of its two cuts, which is the potential's less what the bare slabs gain in DFT. Band edges are those of the unstrained bulk crystals in HSE06, plus any spin–orbit shift from r²SCAN in VASP, lined up by the atoms' potentials in each slab's middle, and followed to the interface along any field there.", "check_against_measurements": {"summary": "The valence offsets were compared with published measurements on 103 pairs, whatever face was measured, and the conduction offsets on 40, many of them derived from measured gaps. They were 0.91 and 0.93 eV off (root mean square). Half of the valence offsets were within 0.38 eV, but 19 missed by over 1 eV, and the worst by 3.9 eV. Sorted afterwards, those with a face that is said to be made neutral by a partly filled plane, or with a warning of a field, did no better than predicting no change, and those with a gap of over 6 eV were about 1.2 eV off. The work and the dipole are unchecked. About a fifth of the library was added after this comparison: most of its magnets, ordered alloys and semimetals, every crystal of over 24 atoms, and those with Pr, Nd or a noble gas.", "properties": {"valence offset": {"bar": "missed, with a mean error in a change of 0.92 eV, against a bar of 0.35 and 1.76 for predicting no change", "least_change_taken_as_resolved": "0.95 eV"}, "conduction offset": {"bar": "missed, with a mean error in a change of 0.70 eV, against a bar of 0.35 and 1.42 for predicting no change", "least_change_taken_as_resolved": "0.95 eV"}}}, "known_limit": "Where our DFT code holds a lanthanide's 4f shell in the core, it uses pslibrary's PAW files with an added f projector. That projector was set by agreement with VASP, so a repeat in VASP isn't wholly independent.", "warnings": ["The 4f electrons of Tb are held in the core, as for a trivalent atom, by pslibrary's PAW files with an added f projector that was set by agreement with VASP.", "Nothing tests how far the two crystals would react in time, or whether this interface could be grown. Other faces, endings or oxygen contents can give very different values."], "caution": "Some of these results are doubtful; see the notes after them.", "substrate": {"formula": "ZnSe2", "space_group": "Pa-3", "lattice_lengths_A": [6.28, 6.28, 6.28], "face": "(110)", "cells_in_the_ending": 1, "outer_planes_before_relaxing": "Se, Zn₂Se₂ at 1.0 Å, Se₂ at 2.1 Å (the cut goes through a plane of Se₂, and leaves it partly filled, with Se)", "on_the_relaxed_bare_face": "each element's outermost atom lies at a depth of 0.0 Å for Se and 1.0 Å for Zn", "hse06_gap_eV": 1.65, "r2scan_rvv10_gap_without_spin_orbit_coupling_eV": 1.12, "spin_orbit_coupling_included": true, "bare_ionisation_energy_eV": 5.28, "bare_electron_affinity_eV": 3.63}, "film": {"formula": "RbTbS2", "space_group": "R-3m", "lattice_lengths_A": [4.062, 4.062, 22.829], "face": "(10-14)", "cells_in_the_ending": 1, "outer_planes_before_relaxing": "RbTbS, S at 0.4 Å, RbTbS at 3.1 Å", "on_the_relaxed_bare_face": "each element's outermost atom lies at a depth of 0.0 Å for Rb, 0.0 Å for S and 0.5 Å for Tb", "note": "The lattice lengths are the unstrained crystal's, and the bare levels the strained film's.", "hse06_gap_eV": 3.13, "r2scan_rvv10_gap_without_spin_orbit_coupling_eV": 2.59, "spin_orbit_coupling_included": true, "bare_ionisation_energy_eV": 5.23, "bare_electron_affinity_eV": 2.11}, "fit": "3 cells of RbTbS₂(10-14) on 2 of ZnSe₂(110), with [20-2-1] along [1-10], in 111.5 Å² and 204 atoms; the film is strained by +3.1% and −0.7% in the plane and −0.2% along its normal", "values": {"valence_offset_eV": -0.93, "conduction_offset_eV": 0.54, "work_of_separation_J_per_m2": 0.62, "shortest_distance_across_A": 2.24, "interface_dipole_eV": -0.98, "alignment": "straddling (type I), with the lower conduction edge in ZnSe₂ and the higher valence edge in ZnSe₂"}, "standard_errors": {}, "definitions": {"valence_offset_eV": "The film's valence edge less the substrate's.", "conduction_offset_eV": "The film's conduction edge less the substrate's.", "work_of_separation_J_per_m2": "The energy to part the interface into two relaxed slabs, with the film still strained.", "shortest_distance_across_A": "The shortest distance between an atom of the substrate and one of the film.", "interface_dipole_eV": "How far joining raises the film's levels against the substrate's, from where a common vacuum level puts them."}, "search": ["the learned potential PET-MAD, with D3's dispersion, relaxed 32 placings, and has a work of separation of 0.64 J/m² for this one", "ZnSe₂ ends, before relaxing and in one cell of its face, in Se, Zn₂Se₂ at 1.0 Å, Se₂ at 2.1 Å (the cut goes through a plane of Se₂, and leaves it partly filled, with Se)", "RbTbS₂ ends, before relaxing and in one cell of its face, in RbTbS, S at 0.4 Å, RbTbS at 3.1 Å", "the potential has no spin, and was given Y in place of Tb"], "other_endings": [], "bonding": "shortest distance across 2.24 Å (S–Se, the film's atom first); contacts within 1.17 times their covalent radii and 0.7 Å of both atoms' shortest: S–Se 1.8 per nm² at 2.24 Å, Tb–Se 1.8 per nm² at 3.11–3.12 Å, Rb–Se 3.6 per nm² at 3.44–3.87 Å, Rb–Zn 1.8 per nm² at 3.76–3.90 Å", "structure": {"cell_A": [[0.0, 8.881, 0.0], [-12.56, 0.0, 0.0], [0.0, 0.0, 56.0]], "symbols": "Se Zn Zn Se Se Se Se Zn Zn Se Se Se Se Zn Zn Se Se Se Se Zn Zn Se Se Se Se Zn Zn Se Se Se Se Zn Zn Se Se Se Se Zn Zn Se Se Se Se Zn Zn Se Se Se Se Zn Zn Se Se Se Se Zn Zn Se Se Se Se Zn Zn Se Se Se Se Zn Zn Se Se Se Se Zn Zn Se Se Se Se Zn Zn Se Se Se Se Zn Zn Se Se Se Se Zn Zn Se Se Se Se Zn Zn Se Se Se Se Zn Zn Se Se Se Se Zn Zn Se Se Se Se Zn Zn Se Se Se S Rb Tb S S Rb Tb S S Rb Tb S S Rb Tb S S Rb Tb S S Rb Tb S S Rb Tb S S Rb Tb S S Rb Tb S S Rb Tb S S Rb Tb S S Rb Tb S S Rb Tb S S Rb Tb S S Rb Tb S S Rb Tb S S Rb Tb S S Rb Tb S S Rb Tb S S Rb Tb S S Rb Tb S", "substrate_atoms": 120, "positions_from_the_learned_potential_A": [[-1.01, 6.66, 6.82], [-3.04, 2.3, 8.31], [-3.05, 6.68, 8.16], [-0.76, 1.34, 7.74], [-5.47, 3.15, 7.81], [-5.68, 6.74, 8.6], [-2.41, 4.52, 9.21], [-6.34, 0.06, 9.89], [-6.11, 4.4, 9.98], [-3.9, 0.93, 10.15], [-2.46, 7.94, 10.2], [-3.82, 4.44, 11.12], [-0.67, 2.23, 11.33], [-3.14, 6.66, 12.32], [-3.14, 2.22, 12.32], [-0.68, 5.69, 12.32], [-5.6, 7.63, 12.32], [-5.6, 2.22, 13.28], [-2.46, 0.0, 13.57], [-6.28, 4.44, 14.54], [-6.28, 0.0, 14.54], [-3.82, 5.41, 14.54], [-2.46, 3.47, 14.54], [-3.82, 0.0, 15.5], [-0.68, 6.66, 15.79], [-3.14, 2.22, 16.76], [-3.14, 6.66, 16.76], [-0.68, 1.25, 16.76], [-5.6, 3.19, 16.76], [-5.6, 6.66, 17.72], [-2.46, 4.44, 18.01], [-6.28, 0.0, 18.98], [-6.28, 4.44, 18.98], [-3.82, 0.97, 18.98], [-2.46, 7.91, 18.98], [-3.82, 4.44, 19.94], [-0.68, 2.22, 20.23], [-3.14, 6.66, 21.2], [-3.14, 2.22, 21.2], [-0.68, 5.69, 21.2], [-5.6, 7.63, 21.2], [-5.6, 2.22, 22.16], [-2.46, 0.0, 22.45], [-6.31, 4.43, 23.35], [-6.21, 8.87, 23.38], [-3.81, 5.43, 23.42], [-2.44, 3.52, 23.35], [-3.78, 0.04, 24.43], [-0.68, 6.67, 24.66], [-3.07, 2.48, 25.6], [-3.0, 6.5, 25.75], [-0.75, 1.31, 25.55], [-5.6, 3.13, 25.51], [-5.58, 6.57, 26.57], [-2.77, 4.4, 27.14], [-6.3, 8.86, 27.48], [-6.76, 4.46, 27.2], [-4.06, 0.74, 28.22], [-2.35, 7.92, 27.94], [-6.33, 2.75, 28.94], [-7.29, 6.66, 6.82], [-9.32, 2.3, 8.31], [-9.33, 6.68, 8.16], [-7.04, 1.34, 7.74], [-11.75, 3.15, 7.81], [-11.96, 6.74, 8.6], [-8.69, 4.52, 9.21], [-0.06, 0.06, 9.89], [-12.39, 4.4, 9.98], [-10.18, 0.93, 10.15], [-8.74, 7.94, 10.2], [-10.1, 4.44, 11.12], [-6.95, 2.23, 11.33], [-9.42, 6.66, 12.32], [-9.42, 2.22, 12.32], [-6.96, 5.69, 12.32], [-11.88, 7.63, 12.32], [-11.88, 2.22, 13.28], [-8.74, 0.0, 13.57], [0.0, 4.44, 14.54], [0.0, 0.0, 14.54], [-10.1, 5.41, 14.54], [-8.74, 3.47, 14.54], [-10.1, 0.0, 15.5], [-6.96, 6.66, 15.79], [-9.42, 2.22, 16.76], [-9.42, 6.66, 16.76], [-6.96, 1.25, 16.76], [-11.88, 3.19, 16.76], [-11.88, 6.66, 17.72], [-8.74, 4.44, 18.01], [0.0, 0.0, 18.98], [0.0, 4.44, 18.98], [-10.1, 0.97, 18.98], [-8.74, 7.91, 18.98], [-10.1, 4.44, 19.94], [-6.96, 2.22, 20.23], [-9.42, 6.66, 21.2], [-9.42, 2.22, 21.2], [-6.96, 5.69, 21.2], [-11.88, 7.63, 21.2], [-11.88, 2.22, 22.16], [-8.74, 0.0, 22.45], [-12.53, 4.47, 23.34], [-12.5, 8.86, 23.38], [-10.08, 5.42, 23.4], [-8.76, 3.47, 23.41], [-10.07, 8.86, 24.41], [-6.92, 6.65, 24.61], [-9.39, 2.41, 25.9], [-9.27, 6.59, 25.65], [-7.07, 1.28, 25.51], [-11.86, 3.16, 25.46], [-11.89, 6.61, 26.62], [-9.1, 4.55, 27.11], [-0.0, 8.88, 27.5], [-0.42, 4.46, 27.22], [-10.18, 0.92, 28.03], [-8.6, 7.97, 27.86], [-12.34, 2.78, 28.99], [-11.31, 6.39, 49.14], [-9.21, 3.7, 49.18], [-9.22, 8.08, 48.72], [-11.31, 1.09, 48.72], [-9.22, 8.18, 46.09], [-11.31, 5.54, 45.98], [-11.31, 1.18, 45.98], [-0.84, 2.99, 45.76], [-11.31, 1.1, 43.21], [-9.22, 7.39, 42.98], [-9.22, 2.95, 42.98], [-11.31, 4.8, 42.76], [-9.22, 2.94, 40.22], [-11.31, 0.35, 39.99], [-11.31, 4.79, 39.99], [-0.84, 6.64, 39.77], [-11.31, 4.77, 37.23], [-9.22, 2.18, 37.0], [-9.22, 6.62, 37.0], [-11.31, 8.47, 36.78], [-9.21, 6.57, 34.23], [-11.32, 4.03, 34.03], [-11.31, 8.38, 34.0], [-0.82, 1.38, 33.9], [-11.41, 8.38, 31.24], [-9.22, 5.88, 30.49], [-9.22, 1.06, 30.97], [-11.25, 3.17, 30.9], [-2.94, 6.39, 49.14], [-0.84, 3.7, 49.18], [-0.84, 8.08, 48.72], [-2.94, 1.09, 48.72], [-0.84, 8.18, 46.09], [-2.93, 5.54, 45.98], [-2.94, 1.18, 45.98], [-5.03, 2.99, 45.76], [-2.94, 1.1, 43.21], [-0.84, 7.39, 42.98], [-0.84, 2.95, 42.98], [-2.94, 4.8, 42.76], [-0.84, 2.94, 40.22], [-2.94, 0.35, 39.99], [-2.94, 4.79, 39.99], [-5.03, 6.64, 39.77], [-2.94, 4.77, 37.23], [-0.84, 2.18, 37.0], [-0.84, 6.62, 37.0], [-2.94, 8.47, 36.78], [-0.84, 6.56, 34.26], [-2.96, 4.01, 34.09], [-2.96, 8.39, 34.08], [-5.05, 1.37, 33.84], [-2.91, 8.39, 31.42], [-0.95, 5.87, 30.62], [-1.0, 1.38, 31.27], [-2.94, 3.19, 31.07], [-7.12, 6.39, 49.14], [-5.03, 3.7, 49.18], [-5.03, 8.08, 48.72], [-7.12, 1.09, 48.72], [-5.03, 8.18, 46.09], [-7.12, 5.54, 45.98], [-7.12, 1.18, 45.98], [-9.22, 2.99, 45.76], [-7.12, 1.1, 43.21], [-5.03, 7.39, 42.98], [-5.03, 2.95, 42.98], [-7.12, 4.8, 42.76], [-5.03, 2.94, 40.22], [-7.12, 0.35, 39.99], [-7.12, 4.79, 39.99], [-9.22, 6.64, 39.77], [-7.12, 4.77, 37.23], [-5.03, 2.18, 37.0], [-5.03, 6.62, 37.0], [-7.12, 8.47, 36.78], [-5.03, 6.57, 34.27], [-7.08, 4.03, 34.01], [-7.1, 8.39, 33.98], [-9.23, 1.37, 33.66], [-7.03, 8.38, 31.25], [-4.79, 5.88, 30.22], [-4.87, 1.36, 31.11], [-7.28, 3.15, 30.94]], "relaxed_positions_A": [[-1.01, 6.66, 6.82], [-3.04, 2.3, 8.31], [-3.05, 6.68, 8.16], [-0.76, 1.34, 7.74], [-5.47, 3.15, 7.81], [-5.68, 6.74, 8.6], [-2.41, 4.52, 9.21], [-6.34, 0.06, 9.89], [-6.11, 4.4, 9.98], [-3.9, 0.93, 10.15], [-2.46, 7.94, 10.2], [-3.82, 4.44, 11.12], [-0.67, 2.23, 11.33], [-3.14, 6.66, 12.32], [-3.14, 2.22, 12.32], [-0.68, 5.69, 12.32], [-5.6, 7.63, 12.32], [-5.6, 2.22, 13.28], [-2.46, 0.0, 13.57], [-6.28, 4.44, 14.54], [-6.28, 0.0, 14.54], [-3.82, 5.41, 14.54], [-2.46, 3.47, 14.54], [-3.82, 0.0, 15.5], [-0.68, 6.66, 15.79], [-3.14, 2.22, 16.76], [-3.14, 6.66, 16.76], [-0.68, 1.25, 16.76], [-5.6, 3.19, 16.76], [-5.6, 6.66, 17.72], [-2.46, 4.44, 18.01], [-6.28, 0.0, 18.98], [-6.28, 4.44, 18.98], [-3.82, 0.97, 18.98], [-2.46, 7.91, 18.98], [-3.82, 4.44, 19.94], [-0.68, 2.22, 20.23], [-3.14, 6.66, 21.2], [-3.14, 2.22, 21.2], [-0.68, 5.69, 21.2], [-5.6, 7.63, 21.2], [-5.6, 2.22, 22.16], [-2.46, 0.0, 22.45], [-6.31, 4.43, 23.35], [-6.2, 8.87, 23.39], [-3.81, 5.44, 23.43], [-2.46, 3.5, 23.38], [-3.78, 0.02, 24.43], [-0.67, 6.69, 24.66], [-3.09, 2.46, 25.67], [-2.99, 6.5, 25.75], [-0.75, 1.32, 25.57], [-5.6, 3.14, 25.51], [-5.57, 6.56, 26.59], [-2.76, 4.43, 27.17], [-6.27, 8.84, 27.49], [-6.76, 4.45, 27.23], [-4.01, 0.79, 28.17], [-2.33, 7.95, 27.95], [-6.4, 2.73, 28.97], [-7.29, 6.66, 6.82], [-9.32, 2.3, 8.31], [-9.33, 6.68, 8.16], [-7.04, 1.34, 7.74], [-11.75, 3.15, 7.81], [-11.96, 6.74, 8.6], [-8.69, 4.52, 9.21], [-0.06, 0.06, 9.89], [-12.39, 4.4, 9.98], [-10.18, 0.93, 10.15], [-8.74, 7.94, 10.2], [-10.1, 4.44, 11.12], [-6.95, 2.23, 11.33], [-9.42, 6.66, 12.32], [-9.42, 2.22, 12.32], [-6.96, 5.69, 12.32], [-11.88, 7.63, 12.32], [-11.88, 2.22, 13.28], [-8.74, 0.0, 13.57], [0.0, 4.44, 14.54], [0.0, 0.0, 14.54], [-10.1, 5.41, 14.54], [-8.74, 3.47, 14.54], [-10.1, 0.0, 15.5], [-6.96, 6.66, 15.79], [-9.42, 2.22, 16.76], [-9.42, 6.66, 16.76], [-6.96, 1.25, 16.76], [-11.88, 3.19, 16.76], [-11.88, 6.66, 17.72], [-8.74, 4.44, 18.01], [0.0, 0.0, 18.98], [0.0, 4.44, 18.98], [-10.1, 0.97, 18.98], [-8.74, 7.91, 18.98], [-10.1, 4.44, 19.94], [-6.96, 2.22, 20.23], [-9.42, 6.66, 21.2], [-9.42, 2.22, 21.2], [-6.96, 5.69, 21.2], [-11.88, 7.63, 21.2], [-11.88, 2.22, 22.16], [-8.74, 0.0, 22.45], [-12.54, 4.47, 23.33], [-12.5, 8.87, 23.38], [-10.07, 5.43, 23.42], [-8.76, 3.47, 23.42], [-10.07, 8.88, 24.42], [-6.92, 6.66, 24.63], [-9.39, 2.41, 25.88], [-9.27, 6.6, 25.7], [-7.04, 1.28, 25.54], [-11.86, 3.18, 25.46], [-11.88, 6.64, 26.63], [-9.1, 4.54, 27.13], [0.03, 8.9, 27.51], [-0.4, 4.48, 27.22], [-10.17, 0.94, 28.01], [-8.6, 7.97, 27.89], [-12.34, 2.79, 28.97], [-11.31, 6.38, 49.15], [-9.22, 3.69, 49.18], [-9.22, 8.07, 48.72], [-11.31, 1.08, 48.72], [-9.22, 8.17, 46.1], [-11.31, 5.53, 45.98], [-11.32, 1.17, 45.98], [-0.85, 2.98, 45.76], [-11.31, 1.09, 43.21], [-9.22, 7.38, 42.99], [-9.22, 2.94, 42.99], [-11.31, 4.79, 42.76], [-9.22, 2.92, 40.22], [-11.31, 0.34, 40.0], [-11.31, 4.78, 40.0], [-0.85, 6.63, 39.77], [-11.31, 4.76, 37.23], [-9.22, 2.17, 37.01], [-9.22, 6.61, 37.01], [-11.31, 8.46, 36.78], [-9.22, 6.56, 34.21], [-11.32, 4.02, 34.03], [-11.32, 8.37, 34.0], [-0.82, 1.39, 33.9], [-11.41, 8.39, 31.23], [-9.23, 5.88, 30.54], [-9.21, 1.09, 30.97], [-11.28, 3.19, 30.9], [-2.94, 6.38, 49.15], [-0.84, 3.69, 49.18], [-0.85, 8.07, 48.72], [-2.94, 1.08, 48.72], [-0.85, 8.17, 46.1], [-2.94, 5.53, 45.98], [-2.94, 1.17, 45.98], [-5.03, 2.98, 45.76], [-2.94, 1.09, 43.21], [-0.85, 7.38, 42.99], [-0.85, 2.94, 42.99], [-2.94, 4.79, 42.76], [-0.85, 2.92, 40.22], [-2.94, 0.34, 40.0], [-2.94, 4.78, 40.0], [-5.03, 6.63, 39.77], [-2.94, 4.76, 37.23], [-0.85, 2.17, 37.01], [-0.85, 6.61, 37.01], [-2.94, 8.46, 36.78], [-0.84, 6.55, 34.24], [-2.96, 4.0, 34.08], [-2.97, 8.38, 34.08], [-5.05, 1.37, 33.85], [-2.92, 8.39, 31.39], [-0.96, 5.87, 30.67], [-1.0, 1.38, 31.26], [-2.95, 3.2, 31.06], [-7.13, 6.38, 49.15], [-5.03, 3.69, 49.18], [-5.04, 8.07, 48.72], [-7.13, 1.08, 48.72], [-5.03, 8.17, 46.1], [-7.13, 5.53, 45.98], [-7.13, 1.17, 45.98], [-9.22, 2.98, 45.76], [-7.13, 1.09, 43.21], [-5.03, 7.38, 42.99], [-5.03, 2.94, 42.99], [-7.13, 4.79, 42.76], [-5.03, 2.92, 40.22], [-7.13, 0.34, 40.0], [-7.13, 4.78, 40.0], [-9.22, 6.63, 39.77], [-7.13, 4.76, 37.23], [-5.03, 2.17, 37.01], [-5.03, 6.61, 37.01], [-7.13, 8.46, 36.78], [-5.04, 6.56, 34.24], [-7.1, 4.02, 34.04], [-7.1, 8.39, 33.99], [-9.23, 1.38, 33.65], [-7.03, 8.38, 31.23], [-4.85, 5.86, 30.33], [-4.87, 1.37, 31.11], [-7.25, 3.19, 30.98]], "largest_force_eV_per_A": 0.034}, "notes_on_the_results": {"warnings": ["ZnSe₂'s bare levels, and so the dipole, are those of its partly filled plane, and may be far from a real surface's. So may the line-up, where the crystals hardly bond.", "The joined cell has rearranged, moving an atom of Se in ZnSe₂ by 3.1 Å, and another search could end elsewhere.", "The crystals have begun to react or mix, and the values include that. These atoms have lost at least half of their shortest bonds to their own crystal, and are bonded to the other: 1 Se of ZnSe₂ (from Se to S).", "Alone, the slab of ZnSe₂ has rearranged, moving an atom of Se by 2.2 Å. Its bare levels are that slab's, and the work is measured against it."]}, "run_times": ["structure search with the learned potential PET-MAD and D3 (204 atoms): 288 s on 16 vCPUs (Intel Xeon).", "r²SCAN+rVV10 potentials and edges of a bulk crystal in our DFT code, 2 runs (4 to 12 atoms): 4 to 5 s each on 16 vCPUs (AMD EPYC).", "HSE06 band edges of a bulk crystal in our DFT code (12 atoms): 35 s on 16 vCPUs (Intel Xeon).", "HSE06 band edges of a bulk crystal in our DFT code (4 atoms): 20 s on 16 vCPUs (AMD EPYC).", "r²SCAN+rVV10 relaxation of a slab in our DFT code, 3 runs (84 to 204 atoms): 127 to 2,028 s each on 16 vCPUs (Intel Xeon).", "r²SCAN+rVV10 single point of a slab in our DFT code, 3 runs (84 to 204 atoms): 91 to 1,556 s each on 16 vCPUs (Intel Xeon)."]}